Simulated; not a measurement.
{"film": "amorphous In–Zn oxide (In:Zn = 1:3)", "defect": "one F in place of an O", "series": "F atoms in place of O in amorphous In–Zn oxide (In:Zn = 1:3), from site to site", "method": "Plane-wave PAW DFT in our DFT code, at the one k-point (¼, ¼, ¼) and at the film's own fixed lattice. r²SCAN found the structures, with the middle of a smooth cutoff at 330 eV in the searches and then at 540 eV. HSE06, DD-PBE0 and HISS are single points at those structures, at 510 eV. DD-PBE0 has 1/ε∞ = 0.252 of exact exchange, by the film's calculated ε∞, and HISS is a double range-separated hybrid. An even number of electrons was relaxed without spin, and then tested for a lower magnetic state in r²SCAN, but not in the hybrids. \"HSE06, relaxed\" is no single point, but has each structure converged again in HSE06. At each charge DFT relaxed starting structures about the site. Where a first round of those gave a form of the wanted sort, with an even number of electrons, a learned potential proposed more. The lowest form of that sort was taken, which needn't be the lowest in the cell. Where hops were searched, it then settled, step by step, into any lower minimum that it reaches with its charge kept, either over less than 0.2 eV or, if that minimum is no hop away, by a way no higher than its lowest hop. The film wasn't annealed about it. At +1 it's the ion F⁻ at the chosen O's site, or within 2.5 Å of it. At −1, r²SCAN searched for a form that traps two further electrons on metals, of which one lies within 4.2 Å of that site or of the ion. Where there is none, or the level (+1/−1) lies over the conduction edge, it's a shallow donor as far as this search shows, and any such trap is at most metastable. Its starts had the ion at or beside its site, so that form and level are for an ion that has had no time to diffuse away. Parting into a neutral vacancy and a distant ion is often lower, and is estimated apart, where both were calculated. That adds the vacancy's formation energy to that of the added ion that is its cell's lowest in r²SCAN, with no interaction or barrier. Charge 0 wasn't searched, since all three traps of one electron that we tested gave it to the band in a larger cell. A hop moves the defect by over 1.5 Å, or changes which anions are bonded to each other. It keeps its charge all the way, and in r²SCAN has a barrier back of at least 0.15 eV. Ways on which the charge leaves for a band weren't aimed at, and don't count. A move of under 2.5 Å counts only if the ion both loses a metal and gains one. Changing places with an O was hardly searched. A hop may only cross the void that it's in, and leaving that can take several times as much, so the lowest doesn't show how mobile it is. Its hops were aimed at places between the film's atoms. Most leave its own site vacant, though an O may move in. Those by way of a second vacancy, which may be far lower, weren't searched. A hop's barrier is r²SCAN's highest saddle over the start, with no zero-point energy or correction for images. Where it has several, those within 0.1 eV of that one were tested too, and some lower ones, as where its prefactor is large. Its rate adds the waiting time over any of them that lengthens the wait by a quarter or more in some method. An untested one may still be the slowest. A rate is along that one way, and counts no time in any minimum but the start. A hop's end may fall further. A single hop may be undone, so these aren't the activation energies of diffusion. Climbing-image nudged elastic bands (NEBs) ran towards the likeliest neighbouring minima. A saddle was sought at each hump, and any that converged was relaxed down both sides, until saddles, or NEBs with no hump, joined the two ends, or a few rounds had run. The lowest hops found are given, with each sort of end in turn. Rates are from harmonic transition-state theory with quantum modes and no thermal expansion, times Skodje and Truhlar's tunnelling factor for a parabolic barrier. A prefactor is one saddle's rate divided by exp(−barrier/kT), so it includes the zero-point energy, which the barrier leaves out. Every method's rate has r²SCAN's prefactor, in which any other mode within 15 cm⁻¹ of zero counts as 15. The modes are the whole cell's, at the lower cutoff. Structures and charges are r²SCAN's. A way that was still unjoined after a few rounds of NEBs was dropped, unless those put it under every joined hop, in which case more were run. In, Ga and Zn count as bonded to O, F or N within 2.65, 2.35 and 2.5 Å, and to Cl within 0.35 more. Two anions are bonded within 2.1 Å, or 2.3 with Cl. A metal's count of O leaves out an added O₂. Its bond to O is broken or made if it passes that length by 0.15 Å on both sides.", "film's_making": "The film is modelled by 7 cubic, periodic and stoichiometric cells of 153 atoms, with no surface and no hydrogen of their own. A learned potential cooled each from a melt, at 30 K/ps from 1,900 to 700 K, at no pressure. Most compositions were cooled more slowly, but those like this one then tend to crystallise. 3 more of this film's cells were dropped for beginning to crystallise. r²SCAN relaxed the cells to zero pressure, though a cube keeps a shear stress of about 1 GPa, and aged them: it put a vacancy (neutral, and +2) or a proton at each O, or a hydride beside each metal atom, relaxed, undid that and relaxed again, and kept any form that was over 0.04 eV lower with no O–O or metal–metal bond. A wider search can still find lower ones. A sputtered or ALD film isn't made so, and its structure may differ.", "known_errors": "At 14 sites of seven such defects in two compositions, r²SCAN's search was repeated with about twice the starts and paths. Two, of F and Cl in an O's place, found lower starts and hadn't ended. Of the others' 14 lowest barriers, eight stayed within 0.05 eV, and six fell, by 3 to 23%, so a lower hop is often missed. Converged again in cells four times as large, in r²SCAN at the lower cutoff, 13 barriers moved by 0.06 eV (root mean square; 4% of their mean), and one of them by about 20%. Another, which moves 26 atoms, didn't converge there. At the same structures, 94 r²SCAN barriers, none of them O₂'s, differed in VASP by 0.05 eV (root mean square; 4% of their mean), and the oxide ion's by 9%. Against the RPA at the same structures, 131 barriers of F, Cl, N₂ and the oxide ion differed by 8% in r²SCAN, 4% in HSE06, 5% in DD-PBE0 and 14% in HISS (root mean squares, over their mean of 1.3 eV). These defects' prefactors weren't tested, and nor was the harmonic approximation.", "lab_check": "We know of no measured barrier or rate that is surely this defect's, so these values are unchecked.", "cell": {"atoms": "In18 Zn54 O81", "side_Å": 12.39, "film's_density_g/cm³": 6.03}, "site": "cell 3, site 77 (In2Zn2), an O that was chosen at random, apart from its cell's others", "charges": [{"charge": "+1", "start": {"it_is": "a fluoride ion", "its_anions": [{"atom": "F", "its_metals_(and_how_many_O_each_has)": "Zn at 1.96 Å (3 O), Zn at 2.26 Å (4 O), In at 2.34 Å (4 O)", "Bader_charge_e": -0.8}]}, "search": "18 relaxations at neighbouring places, 24 NEBs and 24 saddles, some of which may be the same", "hops": [{"hop": "F moves to another place", "its_move_Å": 3.45, "its_metals": {"kept": "none", "lost": "InZn2", "gained": "InZn"}, "from_its_site_at_the_start_and_the_end_Å": [0.1, 3.4], "an_O_ends_within_1_Å_of_where_it_was": false, "saddles_on_the_way": 1, "film's_change": {"furthest_move": "F by 3.45 Å", "move_over_0.5_Å": "1 F and 1 O", "bonds_broken": "1 In–O", "bonds_made": "1 Zn–O"}, "saddle": {"its_unstable_mode_moves_most": "F", "its_anions": [{"atom": "F", "its_metals_(and_how_many_O_each_has)": "Zn at 1.93 Å (4 O), Zn at 2.00 Å (4 O), Zn at 2.30 Å (4 O)", "Bader_charge_e": -0.79}], "atoms_within_3.5_Å_of_the_moving_F_xyz": "F 0.00 0.00 0.00; Zn 0.42 -0.93 -1.63; Zn 0.23 1.56 1.23; Zn -1.28 -1.57 1.09; O -0.76 0.00 2.26; O -1.11 -2.11 -0.88; O 1.32 2.26 -0.36; O -0.55 1.11 -2.43; O 2.35 -1.00 -1.05; Zn -0.20 2.74 -1.42; Zn 0.42 -1.31 3.16; In 3.04 1.08 -1.23", "imaginary_wavenumber_cm⁻¹": 97}, "end": {"it_is": "a fluoride ion", "its_anions": [{"atom": "F", "its_metals_(and_how_many_O_each_has)": "In at 2.13 Å (4 O), Zn at 2.21 Å (4 O)", "Bader_charge_e": -0.8}]}, "end_over_the_start_eV": {"r²SCAN": 0.86, "HSE06": 0.92, "DD-PBE0": 0.92, "HISS": 1.02, "HSE06, relaxed": 0.92}, "barrier_eV": {"r²SCAN": 1.94, "HSE06": 1.98, "DD-PBE0": 1.99, "HISS": 2.05, "HSE06, relaxed": 1.98}, "barrier's_range_across_methods": {"eV": 0.11, "percent_of_their_mean": 5}, "zero-point_change_eV": 0.01, "rates": {"100 °C": {"prefactor_THz": 2.9, "log10_of_the_rate_per_second": {"r²SCAN": -13.8, "HSE06": -14.3, "DD-PBE0": -14.4, "HISS": -15.2, "HSE06, relaxed": -14.2}, "range_in_decades": 1.5}, "250 °C": {"prefactor_THz": 3.2, "log10_of_the_rate_per_second": {"r²SCAN": -6.2, "HSE06": -6.6, "DD-PBE0": -6.6, "HISS": -7.2, "HSE06, relaxed": -6.5}, "range_in_decades": 1.0}, "400 °C": {"prefactor_THz": 3.4, "log10_of_the_rate_per_second": {"r²SCAN": -2.0, "HSE06": -2.3, "DD-PBE0": -2.3, "HISS": -2.8, "HSE06, relaxed": -2.3}, "range_in_decades": 0.8}}}], "barriers_of_the_other_hops_that_were_found,_in_r²SCAN_at_the_lower_cutoff_eV": [2.55, 3.07, 3.15, 3.46]}], "note_on_the_runs": "A run of rough relaxations has up to four, with the time of all and the steps of the longest.", "run_times": ["rough r²SCAN relaxations of a search, in our DFT code, 5 runs (153 atoms): 479 to 1,024 s each on 4 vCPUs (AMD EPYC, Intel Xeon).", "rough r²SCAN bands, with their saddles and descents, in our DFT code, 24 runs (153 atoms): 214 to 5,578 s each on 4 vCPUs (AMD EPYC, Intel Xeon).", "r²SCAN saddle search and single point, in our DFT code (153 atoms): 186 s on 8 vCPUs (AMD EPYC).", "single points in HSE06, DD-PBE0, HISS, with the search for lower states, in our DFT code, 2 runs (153 atoms): 41 to 47 s each on one H100.", "HSE06 saddle search and single point, in our DFT code (153 atoms): 26 s on one H100.", "r²SCAN relaxation and single point, in our DFT code (153 atoms): 152 s on 8 vCPUs (AMD EPYC).", "HSE06 relaxation and single point, in our DFT code (153 atoms): 19 s on one H100.", "the whole cell's rough r²SCAN force constants, by finite differences, in our DFT code, 2 runs (153 atoms): 154 to 167 s each on one H100."]}